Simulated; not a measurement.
{"property": "ideal tensile strength", "host": "ZrN", "host_structure": "rock-salt", "load": "tension along [1 0 0]", "hydrostatic_pressure_GPa": 8, "series": ["The ideal strength of rock-salt ZrN in tension along [1 0 0], by pressure"], "definition": "The crystal is stretched along [1 0 0], which is z, with its atoms and the other five stresses relaxed. The x axis is along [0 1 0]. The pressure, which is negative in tension, is applied first and kept. Strains are from that state, and stresses are beyond it. The ideal strength is the first peak of the true stress against the engineering strain, along a path that keeps the cell's periodicity and the symmetry that the load leaves. It is an upper bound for a crystal with no defects, and real ones usually fail far below it.", "method": "r²SCAN, PBEsol and RPBE each relaxed the crystal and followed its own path, in VASP 6.6.1 (a patched build), in a cell of 2 atoms with 5,832 k-points and Methfessel–Paxton smearing of 0.2 eV. All values are from plane waves to 600 eV and the PAW datasets Zr_sv_GW and N_GW_new. Stresses were corrected for the basis's Pulay stress. An optimiser of ours relaxed whatever the load's symmetry leaves free, until what was left should change the stress by about 1% or 0.02 GPa, though a point, even the peak, can be some 6% high where the crystal is about to give way. The highest point was then nudged, within that symmetry, and relaxed again more tightly. A fall of under 2% or 0.12 GPa isn't counted as a peak. The peak is the highest calculated point, so its strain can be off by half a step, and its stress can be about 2% low. The runs had no spin, and at the highest stress a start from parallel moments found no lower state. r²SCAN's path was tested near its highest stress, and further back if it was unstable there. The test took the phonons by finite displacements (Phonopy), at the 16 wavevectors of a supercell of 32 atoms with 216 k-points, and long waves in every direction from the elastic constants under that stress. It misses instabilities at other wavevectors, and any that has healed by that strain. Wavevectors are in the conventional cell's reciprocal vectors. There is no spin–orbit coupling, zero-point motion or temperature.", "known_errors": "Values of this sort haven't been checked against measurements. In a sample of cases, a finer k-mesh with less smearing moved most peaks by under 1%, but several metals' by up to 7%. Where a curve pauses, the mesh can also decide whether that pause counts as the first peak, and so change the value severalfold. Single points in a second code, our DFT code, on the same structures gave most peak stresses within 2%, and all over 1 GPa within 6%. A metal's first slope is less certain than its peak. ", "peak_stress_GPa": {"r2SCAN": 36.2, "PBEsol": 37.7, "RPBE": 31.6}, "agreement": "The methods span 6.1 GPa, or 17% of their mean size.", "strain_at_the_peak_percent": {"r2SCAN": 13.4, "PBEsol": 12.5, "RPBE": 12.5}, "how_the_path_ends": {"r2SCAN, PBEsol and RPBE": "The stress passes through a smooth peak."}, "earlier_instability": "In r²SCAN the path becomes unstable at about 9.6% strain and 33.4 GPa, which is 92% of its highest stress, by a soft phonon at q = (1, 0, 0). Beyond that the crystal would leave this path. It may fail there, or turn into a less symmetric form that carries more, which wasn't followed.", "unstrained_crystal": {"space_group": "Fm-3m (225)", "conventional_cell_to_which_the_indices_refer": {"r2SCAN": {"a_ang": 4.542}, "PBEsol": {"a_ang": 4.511}, "RPBE": {"a_ang": 4.571}}, "structure_r2SCAN": {"cell_ang": [[2.271, 2.271, 0.0], [0.0, 2.271, 2.271], [2.271, 0.0, 2.271]], "atoms_ang": ["Zr 0.000 0.000 0.000", "N 2.271 2.271 2.271"]}}, "path_r2SCAN": {"columns": ["strain_percent", "stress_GPa", "enthalpy_meV_per_atom", "volume_change_percent", "strain_along_x_percent", "strain_along_y_percent", "the_Zr–N_bond_that_stretches_most_ang"], "rows": ["0.0 | 0.0 | 0.0 | 0.0 | 0.0 | 0.0 | 2.271", "1.0 | 5.4 | 2.0 | 0.6 | -0.2 | -0.2 | 2.294", "2.5 | 12.6 | 11.9 | 1.7 | -0.4 | -0.4 | 2.328", "5.0 | 22.2 | 43.6 | 3.4 | -0.8 | -0.8 | 2.385", "7.5 | 29.2 | 89.9 | 5.2 | -1.1 | -1.1 | 2.442", "10.0 | 34.3 | 146.8 | 6.9 | -1.4 | -1.4 | 2.498", "12.5 | 36.1 | 209.6 | 8.6 | -1.7 | -1.7 | 2.555", "13.4 | 36.2 | 233.9 | 9.3 | -1.9 | -1.9 | 2.577", "15.0 | 35.8 | 273.1 | 10.3 | -2.1 | -2.1 | 2.612", "17.5 | 35.2 | 335.4 | 12.0 | -2.4 | -2.4 | 2.669"]}, "tests_of_stability_r2SCAN": {"columns": ["strain_percent", "lowest_phonon", "stiffness_of_the_softest_long_wave_GPa"], "rows": ["7.5 | 2.53 THz at q = (0.5, 0, -0.5) | 96.3", "10.0 | 1.78i THz at q = (1, 0, 0) | 74.8", "12.5 | 7.17i THz at q = (1, 0, 0) | 21.8"]}, "path_PBEsol_strain_percent_and_stress_GPa": "0.0 0.0; 1.0 5.74; 2.5 13.3; 5.0 23.6; 7.5 31.0; 10.0 36.2; 12.5 37.7; 15.0 37.4; 17.5 36.6", "path_RPBE_strain_percent_and_stress_GPa": "0.0 0.0; 1.0 4.91; 2.5 11.4; 5.0 20.2; 7.5 26.5; 10.0 30.6; 12.5 31.6; 15.0 31.2; 17.5 30.3", "at_the_highest_stress_r2SCAN": {"space_group": "I4/mmm (139)", "stresses_xx_yy_zz_yz_xz_xy_GPa_tension_positive": [-0.01, -0.01, 36.2, 0.0, 0.0, 0.0], "bonds_in_the_cell_with_their_lengths_unstrained_and_here_ang": ["2 Zr–N: 2.27 to 2.58", "4 Zr–N: 2.27 to 2.23"], "structure": {"cell_ang": [[2.229, 2.229, 0.0], [0.0, 2.229, 2.577], [2.229, 0.0, 2.577]], "atoms_ang": ["Zr 0.000 0.000 0.000", "N 2.229 2.229 2.577"]}}, "run_times": ["r²SCAN relaxation of the crystal, in VASP, 2 runs (2 atoms): 69 to 193 s each on 16 vCPUs (AMD EPYC).", "r²SCAN relaxations along the path, in VASP (2 atoms): 633 s on 16 vCPUs (AMD EPYC).", "r²SCAN single point at the peak, and a trial of moments, in VASP (2 atoms): 111 s on 16 vCPUs (AMD EPYC).", "r²SCAN phonons and stiffness of the unstrained crystal, in VASP (32 atoms): 1,596 s on 32 vCPUs (AMD EPYC).", "r²SCAN phonons and stiffness of the strained crystal, in VASP, 3 runs (32 atoms): 1,515 to 2,197 s each on 32 vCPUs (AMD EPYC).", "PBEsol relaxation of the crystal, in VASP (2 atoms): 40 s on 16 vCPUs (AMD EPYC).", "PBEsol relaxations along the path, in VASP (2 atoms): 197 s on 16 vCPUs (AMD EPYC).", "RPBE relaxation of the crystal, in VASP (2 atoms): 21 s on 16 vCPUs (AMD EPYC).", "RPBE relaxations along the path, in VASP (2 atoms): 208 s on 16 vCPUs (AMD EPYC)."]}